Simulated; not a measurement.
{"step": "SiIN(CH3)2* → SiN(CH3)2* + I*", "face": "C49-TiSi₂(021)", "method": "r²SCAN+rVV10 single points in two plane-wave PAW programs, our DFT code and VASP 6.6.1 (at 600 eV, mostly on its GW or hard potentials, with real-space projectors and from a rough start in RPBE), on a saddle and the minima on its two sides, as rev-vdW-DF2 made them from a learned potential's path. They share the slab of 90 atoms, the k-mesh and the smearing. Both values are without spin, so that they can be compared. rev-vdW-DF2 found no moment at the saddle, though r²SCAN may have a lower, magnetic state. The minima needn't be the lowest states of the reactants and products, and a star marks what is adsorbed. This tests the programs, and says nothing of the functional's own error.", "bonded": {"before": "Si to 2 Si", "top": "Si to 2 Si; I to 1 Si", "after": "Si to 4 Si and 2 Ti; I to 1 Si"}, "top_above_the_minimum_before_it_eV": {"our DFT code": 0.154, "VASP": 0.158, "difference": "0.004 eV, 2.6% of their mean size"}, "top_above_the_minimum_after_it_eV": {"our DFT code": 0.459, "VASP": 0.462, "difference": "0.003 eV, 0.7% of their mean size"}, "run_times": ["r²SCAN+rVV10 single point on a slab in our DFT code, with a search for lower electronic states, 3 runs (101 atoms): 171 to 351 s each on 16 vCPUs (AMD EPYC, Intel Xeon)."]}